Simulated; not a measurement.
{"material": "P2₁ HfZrO₄(001) [ferroelectric hafnia (100)] on P-3m1 SrZn₂As₂(0001)", "family": "junctions of semiconductors and insulators", "design": {"substrate": "SrZn2As2", "film": "HfZrO4 P2_1", "fit": 1}, "method": "One abrupt interface between two stoichiometric slabs in vacuum, at 0 K, with the film strained to the substrate. Indices are on the axes of each space group's standard setting. Each crystal was relaxed beforehand in r²SCAN+rVV10 in VASP. The learned potential PET-MAD ranked its faces and endings, and with D3 chose the arrangement, and but for magnetic metals and some other magnets set the film's thinning and inner displacements and each slab's far face, which DFT holds as they are. r²SCAN+rVV10 in our DFT code (PAW, 480 eV, dipole correction) relaxed up to 6 Å on each side of the interface, and the same atoms of each slab alone, for up to three pairs of endings. The values are those of the pair with the highest work of separation less the cost of its two cuts, which is the potential's less what the bare slabs gain in DFT. Band edges are those of the unstrained bulk crystals in HSE06, plus any spin–orbit shift from r²SCAN in VASP, lined up by the atoms' potentials in each slab's middle, and followed to the interface along any field there.", "check_against_measurements": {"summary": "The valence offsets were compared with published measurements on 103 pairs, whatever face was measured, and the conduction offsets on 40, many of them derived from measured gaps. They were 0.91 and 0.93 eV off (root mean square). Half of the valence offsets were within 0.38 eV, but 19 missed by over 1 eV, and the worst by 3.9 eV. Sorted afterwards, those with a face that is said to be made neutral by a partly filled plane, or with a warning of a field, did no better than predicting no change, and those with a gap of over 6 eV were about 1.2 eV off. The work and the dipole are unchecked. About a fifth of the library was added after this comparison: most of its magnets, ordered alloys and semimetals, every crystal of over 24 atoms, and those with Pr, Nd or a noble gas.", "properties": {"valence offset": {"bar": "missed, with a mean error in a change of 0.92 eV, against a bar of 0.35 and 1.76 for predicting no change", "least_change_taken_as_resolved": "0.95 eV"}, "conduction offset": {"bar": "missed, with a mean error in a change of 0.70 eV, against a bar of 0.35 and 1.42 for predicting no change", "least_change_taken_as_resolved": "0.95 eV"}}}, "warnings": ["Under this face, HfZrO₄'s ordered cell has planes with unlike shares of Hf and Zr, where a random alloy's are alike. So its bare levels and the values belong to this ordering and ending, and needn't be the alloy's.", "HfZrO₄ is a small ordered cell, which stands for a crystal whose mixed atoms are usually disordered. Its gap and band edges may differ from a random one's by a few tenths of an eV.", "Nothing tests how far the two crystals would react in time, or whether this interface could be grown. Other faces, endings or oxygen contents can give very different values."], "caution": "Some of these results are doubtful; see the notes after them.", "substrate": {"formula": "SrZn2As2", "space_group": "P-3m1", "lattice_lengths_A": [4.202, 4.202, 7.247], "face": "(0001)", "cells_in_the_ending": 1, "outer_planes_before_relaxing": "Zn, As at 0.7 Å, Sr at 2.7 Å", "on_the_relaxed_bare_face": "each element's outermost atom lies at a depth of 0.0 Å for Zn, 0.3 Å for As and 2.5 Å for Sr", "hse06_gap_eV": 1.09, "r2scan_rvv10_gap_without_spin_orbit_coupling_eV": 0.73, "spin_orbit_coupling_included": true, "bare_ionisation_energy_eV": 4.71, "bare_electron_affinity_eV": 3.63}, "film": {"formula": "HfZrO4", "space_group": "P2_1", "lattice_lengths_A": [5.039, 5.06, 5.247], "face": "(001)", "cells_in_the_ending": 1, "outer_planes_before_relaxing": "O, O at 0.5 Å, Hf at 1.0 Å, Hf at 1.4 Å (the cut goes through a plane of O₂, and leaves it partly filled, with O)", "on_the_relaxed_bare_face": "each element's outermost atom lies at a depth of 0.0 Å for O, 1.0 Å for Hf and 3.5 Å for Zr", "note": "The lattice lengths are the unstrained crystal's, and the bare levels the strained film's.", "hse06_gap_eV": 5.72, "r2scan_rvv10_gap_without_spin_orbit_coupling_eV": 4.6, "spin_orbit_coupling_included": true, "bare_ionisation_energy_eV": 8.87, "bare_electron_affinity_eV": 3.15}, "fit": "3 cells of HfZrO₄(001) on 5 of SrZn₂As₂(0001), with [110] along [1-100], in 76.5 Å² and 244 atoms; the film is strained by +1.9% and −1.9% in the plane and +0.2% along its normal", "values": {"valence_offset_eV": -4.82, "conduction_offset_eV": -0.18, "work_of_separation_J_per_m2": 0.55, "shortest_distance_across_A": 2.09, "interface_dipole_eV": -0.66, "alignment": "staggered (type II), with the lower conduction edge in HfZrO₄ and the higher valence edge in SrZn₂As₂"}, "standard_errors": {}, "definitions": {"valence_offset_eV": "The film's valence edge less the substrate's.", "conduction_offset_eV": "The film's conduction edge less the substrate's.", "work_of_separation_J_per_m2": "The energy to part the interface into two relaxed slabs, with the film still strained.", "shortest_distance_across_A": "The shortest distance between an atom of the substrate and one of the film.", "interface_dipole_eV": "How far joining raises the film's levels against the substrate's, from where a common vacuum level puts them."}, "search": ["the learned potential PET-MAD, with D3's dispersion, relaxed 32 placings of 2 pairs of endings, and has a work of separation of 0.70 J/m² for this one", "SrZn₂As₂ ends, before relaxing and in one cell of its face, in Zn, As at 0.7 Å, Sr at 2.7 Å", "HfZrO₄ ends, before relaxing and in one cell of its face, in O, O at 0.5 Å, Hf at 1.0 Å, Hf at 1.4 Å (the cut goes through a plane of O₂, and leaves it partly filled, with O)", "HfZrO₄'s indices are on its ordered cell's axes, and its (001) is the (100) face of its parent ferroelectric hafnia", "HfZrO₄ is chiral, and the search may have laid it in either hand"], "other_endings": ["in the same DFT with HfZrO₄ ending in O, O at 0.5 Å, Zr at 1.1 Å, Zr at 1.4 Å (the cut goes through a plane of O₂, and leaves it partly filled, with O), which ranks 0.12 J/m² behind: valence offset −4.01 eV, conduction offset +0.62 eV, dipole −0.64 eV and work of separation 0.86 J/m², with a bare ionisation energy of 8.09 eV for HfZrO₄ and O–Zn nearest across (its joined cell's furthest atom, of O, moved 1.34 Å; less sure, for a rearranged joined cell and a rearranged bare slab)"], "bonding": "shortest distance across 2.09 Å (O–Zn, the film's atom first); contacts within 1.17 times their covalent radii and 0.7 Å of both atoms' shortest: O–Zn 2.6 per nm² at 2.09–2.16 Å, Hf–Zn 1.3 per nm² at 3.33 Å", "structure": {"cell_A": [[0.0, 7.278, 0.0], [-10.506, -3.639, 0.0], [0.0, 0.0, 64.0]], "symbols": "Zn As Sr As Zn Zn As Sr As Zn Zn As Sr As Zn Zn As Sr As Zn Zn As Sr As Zn Zn As Sr As Zn Zn As Sr As Zn Zn As Sr As Zn Zn As Sr As Zn Zn As Sr As Zn Zn As Sr As Zn Zn As Sr As Zn Zn As Sr As Zn Zn As Sr As Zn Zn As Sr As Zn Zn As Sr As Zn Zn As Sr As Zn Zn As Sr As Zn Zn As Sr As Zn Zn As Sr As Zn O O Zr Zr O O O O Hf Hf O O O O Zr Zr O O O O Hf Hf O O O O Zr Zr O O O O Hf Hf O O O O Zr Zr O O O O Hf Hf O O O O Zr Zr O O O O Hf Hf O O O O Zr Zr O O O O Hf Hf O O O O Zr Zr O O O O Hf Hf O O O O Zr Zr O O O O Hf Hf O O O O Zr Zr O O O O Hf Hf O O O O Zr Zr O O O O Hf Hf O O O O Zr Zr O O O O Hf Hf O O O O Zr Zr O O O O Hf Hf O O", "substrate_atoms": 100, "positions_from_the_learned_potential_A": [[-6.3, 1.21, 7.32], [-8.41, 2.43, 7.67], [-8.4, 0.0, 9.77], [-6.3, 1.21, 11.74], [-8.4, 2.43, 12.46], [-6.3, 1.21, 14.33], [-8.4, 2.43, 15.05], [-8.4, 0.0, 17.02], [-6.3, 1.21, 18.99], [-8.4, 2.43, 19.71], [-6.3, 1.21, 21.58], [-8.4, 2.43, 22.3], [-8.4, 0.0, 24.27], [-6.3, 1.21, 26.24], [-8.4, 2.43, 26.96], [-6.3, 1.21, 28.82], [-8.41, 2.42, 29.52], [-8.39, 0.02, 31.58], [-6.2, 1.23, 33.52], [-8.28, 2.44, 34.11], [-2.1, 1.21, 7.32], [-4.21, 2.43, 7.67], [-4.2, 0.0, 9.77], [-2.1, 1.21, 11.74], [-4.2, 2.43, 12.46], [-2.1, 1.21, 14.33], [-4.2, 2.43, 15.05], [-4.2, 0.0, 17.02], [-2.1, 1.21, 18.99], [-4.2, 2.43, 19.71], [-2.1, 1.21, 21.58], [-4.2, 2.43, 22.3], [-4.2, 0.0, 24.27], [-2.1, 1.21, 26.24], [-4.2, 2.43, 26.96], [-2.1, 1.21, 28.82], [-4.21, 2.43, 29.51], [-4.22, -0.0, 31.51], [-2.12, 1.18, 33.48], [-4.09, 2.48, 34.16], [-4.2, 4.85, 7.32], [-6.31, -1.21, 7.67], [-6.3, 3.64, 9.77], [-4.2, 4.85, 11.74], [-6.3, -1.21, 12.46], [-4.2, 4.85, 14.33], [-6.3, -1.21, 15.05], [-6.3, 3.64, 17.02], [-4.2, 4.85, 18.99], [-6.3, -1.21, 19.71], [-4.2, 4.85, 21.58], [-6.3, -1.21, 22.3], [-6.3, 3.64, 24.27], [-4.2, 4.85, 26.24], [-6.3, -1.21, 26.96], [-4.2, 4.85, 28.82], [-6.31, -1.22, 29.51], [-6.33, 3.64, 31.56], [-4.27, 4.85, 33.43], [-6.44, -1.17, 34.12], [-8.41, -2.43, 7.32], [-0.0, 2.43, 7.67], [-10.51, -3.64, 9.77], [-8.4, -2.43, 11.74], [-10.51, -1.21, 12.46], [-8.4, -2.43, 14.33], [-10.51, -1.21, 15.05], [0.0, 0.0, 17.02], [-8.4, -2.43, 18.99], [-10.51, -1.21, 19.71], [-8.4, -2.43, 21.58], [-10.51, -1.21, 22.3], [0.0, 0.0, 24.27], [-8.4, -2.43, 26.24], [-10.51, -1.21, 26.96], [-8.4, -2.43, 28.82], [-10.5, -1.21, 29.52], [-10.5, -3.63, 31.54], [-8.47, -2.41, 33.52], [-0.09, 2.44, 34.09], [-0.0, 4.85, 7.32], [-2.1, 6.06, 7.67], [-2.1, 3.64, 9.77], [-0.0, 4.85, 11.74], [-2.1, 6.07, 12.46], [-0.0, 4.85, 14.33], [-2.1, 6.07, 15.05], [-2.1, 3.64, 17.02], [-0.0, 4.85, 18.99], [-2.1, 6.07, 19.71], [-0.0, 4.85, 21.58], [-2.1, 6.07, 22.3], [-2.1, 3.64, 24.27], [-0.0, 4.85, 26.24], [-2.1, 6.07, 26.96], [-0.0, 4.85, 28.82], [-2.1, 6.06, 29.52], [-2.11, 3.62, 31.54], [-10.47, 1.22, 33.48], [-2.13, 6.03, 33.85], [-5.54, 4.45, 56.68], [-5.5, 0.95, 56.55], [-7.33, 0.87, 55.68], [-3.76, 0.85, 55.58], [-6.97, -0.92, 54.87], [-7.29, 2.62, 54.62], [-9.0, 0.76, 54.07], [-5.25, 0.97, 53.79], [-5.56, -1.03, 53.17], [-5.63, 2.73, 52.86], [-7.22, -0.41, 52.25], [-3.98, -0.84, 51.86], [-5.72, 4.61, 51.54], [-5.46, 1.52, 51.07], [-7.41, 0.88, 50.51], [-3.8, 0.75, 50.19], [-6.74, -0.85, 49.65], [-7.23, 2.52, 49.13], [-8.98, 0.7, 48.93], [-5.01, 0.97, 48.42], [-5.55, -1.07, 47.9], [-5.65, 2.71, 47.57], [-7.21, -0.34, 47.02], [-3.99, -0.84, 46.51], [-5.74, 4.61, 46.34], [-5.46, 1.52, 45.81], [-7.41, 0.88, 45.25], [-3.81, 0.75, 44.93], [-6.74, -0.85, 44.39], [-7.23, 2.52, 43.87], [-8.98, 0.7, 43.67], [-5.01, 0.97, 43.16], [-5.55, -1.07, 42.64], [-5.65, 2.71, 42.31], [-7.21, -0.34, 41.76], [-3.98, -0.84, 41.28], [-5.72, 4.6, 40.96], [-5.48, 1.46, 40.56], [-7.38, 0.87, 39.96], [-3.82, 0.77, 39.7], [-6.93, -0.9, 39.02], [-7.31, 2.55, 38.68], [-9.07, 0.72, 38.14], [-5.28, 0.92, 37.93], [-5.48, -1.0, 37.32], [-5.77, 2.62, 37.04], [-7.18, -0.92, 36.24], [-3.8, -0.97, 36.19], [-2.04, 0.81, 56.68], [-2.0, 4.59, 56.55], [-3.83, 4.51, 55.68], [-0.26, 4.49, 55.58], [-3.47, 2.72, 54.87], [-3.79, -1.02, 54.62], [-5.5, 4.4, 54.07], [-1.75, 4.6, 53.79], [-2.05, 2.61, 53.17], [-2.13, 6.37, 52.86], [-3.72, 3.23, 52.25], [-0.48, 2.8, 51.86], [-2.22, 0.97, 51.54], [-1.96, 5.16, 51.07], [-3.91, 4.52, 50.51], [-0.3, 4.39, 50.19], [-3.23, 2.79, 49.65], [-3.73, -1.12, 49.13], [-5.48, 4.33, 48.93], [-1.51, 4.61, 48.42], [-2.04, 2.57, 47.9], [-2.15, 6.35, 47.57], [-3.71, 3.3, 47.02], [-0.49, 2.8, 46.51], [-2.24, 0.97, 46.34], [-1.96, 5.16, 45.81], [-3.91, 4.52, 45.25], [-0.3, 4.39, 44.93], [-3.23, 2.79, 44.39], [-3.73, -1.12, 43.87], [-5.48, 4.34, 43.67], [-1.51, 4.61, 43.16], [-2.04, 2.57, 42.64], [-2.15, 6.35, 42.31], [-3.71, 3.3, 41.76], [-0.48, 2.79, 41.26], [-2.23, 0.97, 41.0], [-1.97, 5.07, 40.55], [-3.87, 4.5, 39.99], [-0.32, 4.35, 39.68], [-3.39, 2.76, 39.04], [-3.8, -1.08, 38.75], [-5.56, 4.34, 38.11], [-1.75, 4.5, 37.9], [-2.07, 2.62, 37.29], [-2.13, 6.31, 37.2], [-3.85, 2.71, 36.28], [-0.33, 2.58, 36.14], [-9.04, 0.81, 56.68], [-9.01, -2.69, 56.55], [-0.33, 0.87, 55.68], [-7.26, 4.49, 55.58], [-10.47, 2.72, 54.87], [-0.29, 2.62, 54.62], [-2.0, 0.76, 54.07], [-8.75, -2.67, 53.79], [-9.06, 2.61, 53.17], [-9.13, -0.91, 52.86], [-0.22, 6.87, 52.25], [-7.48, 2.8, 51.86], [-9.23, 0.97, 51.54], [-8.96, -2.12, 51.07], [-0.4, 0.88, 50.51], [-7.31, 4.39, 50.19], [-10.24, 2.79, 49.65], [-0.23, 2.52, 49.13], [-1.98, 0.7, 48.93], [-8.51, -2.67, 48.42], [-9.05, 2.57, 47.9], [-9.16, -0.93, 47.57], [-0.21, 6.94, 47.02], [-7.5, 2.8, 46.51], [-9.24, 0.97, 46.34], [-8.96, -2.12, 45.81], [-0.4, 0.88, 45.25], [-7.31, 4.39, 44.93], [-10.24, 2.79, 44.39], [-0.23, 2.52, 43.87], [-1.98, 0.7, 43.67], [-8.51, -2.67, 43.16], [-9.05, 2.57, 42.64], [-9.16, -0.93, 42.31], [-0.21, 6.94, 41.76], [-7.49, 2.79, 41.26], [-9.23, 0.95, 40.96], [-8.98, -2.2, 40.55], [-0.38, 0.89, 39.98], [-7.32, 4.38, 39.67], [-10.47, 2.74, 39.06], [-0.29, 2.54, 38.69], [-2.07, 0.76, 38.24], [-8.75, -2.73, 37.92], [-9.18, 2.66, 37.34], [-9.06, -1.0, 37.07], [-0.35, 6.51, 36.34], [-7.56, 2.57, 36.11]], "relaxed_positions_A": [[-6.3, 1.21, 7.32], [-8.41, 2.43, 7.67], [-8.4, 0.0, 9.77], [-6.3, 1.21, 11.74], [-8.4, 2.43, 12.46], [-6.3, 1.21, 14.33], [-8.4, 2.43, 15.05], [-8.4, 0.0, 17.02], [-6.3, 1.21, 18.99], [-8.4, 2.43, 19.71], [-6.3, 1.21, 21.58], [-8.4, 2.43, 22.3], [-8.4, 0.0, 24.27], [-6.3, 1.21, 26.24], [-8.4, 2.43, 26.96], [-6.3, 1.21, 28.82], [-8.41, 2.42, 29.54], [-8.4, 0.01, 31.54], [-6.19, 1.22, 33.58], [-8.28, 2.43, 34.08], [-2.1, 1.21, 7.32], [-4.21, 2.43, 7.67], [-4.2, 0.0, 9.77], [-2.1, 1.21, 11.74], [-4.2, 2.43, 12.46], [-2.1, 1.21, 14.33], [-4.2, 2.43, 15.05], [-4.2, 0.0, 17.02], [-2.1, 1.21, 18.99], [-4.2, 2.43, 19.71], [-2.1, 1.21, 21.58], [-4.2, 2.43, 22.3], [-4.2, 0.0, 24.27], [-2.1, 1.21, 26.24], [-4.2, 2.43, 26.96], [-2.1, 1.21, 28.82], [-4.21, 2.43, 29.53], [-4.22, 0.0, 31.47], [-2.12, 1.16, 33.53], [-4.1, 2.46, 34.11], [-4.2, 4.85, 7.32], [-6.31, -1.21, 7.67], [-6.3, 3.64, 9.77], [-4.2, 4.85, 11.74], [-6.3, -1.21, 12.46], [-4.2, 4.85, 14.33], [-6.3, -1.21, 15.05], [-6.3, 3.64, 17.02], [-4.2, 4.85, 18.99], [-6.3, -1.21, 19.71], [-4.2, 4.85, 21.58], [-6.3, -1.21, 22.3], [-6.3, 3.64, 24.27], [-4.2, 4.85, 26.24], [-6.3, -1.21, 26.96], [-4.2, 4.85, 28.82], [-6.31, -1.22, 29.54], [-6.33, 3.63, 31.51], [-4.28, 4.84, 33.48], [-6.4, -1.19, 34.06], [-8.41, -2.43, 7.32], [-0.0, 2.43, 7.67], [-10.51, -3.64, 9.77], [-8.4, -2.43, 11.74], [-10.51, -1.21, 12.46], [-8.4, -2.43, 14.33], [-10.51, -1.21, 15.05], [0.0, 0.0, 17.02], [-8.4, -2.43, 18.99], [-10.51, -1.21, 19.71], [-8.4, -2.43, 21.58], [-10.51, -1.21, 22.3], [0.0, 0.0, 24.27], [-8.4, -2.43, 26.24], [-10.51, -1.21, 26.96], [-8.4, -2.43, 28.82], [-10.5, -1.21, 29.54], [-10.49, -3.63, 31.51], [-8.49, -2.41, 33.64], [-0.11, 2.43, 34.05], [-0.0, 4.85, 7.32], [-2.1, 6.06, 7.67], [-2.1, 3.64, 9.77], [0.0, 4.85, 11.74], [-2.1, 6.07, 12.46], [0.0, 4.85, 14.33], [-2.1, 6.07, 15.05], [-2.1, 3.64, 17.02], [0.0, 4.85, 18.99], [-2.1, 6.07, 19.71], [0.0, 4.85, 21.58], [-2.1, 6.07, 22.3], [-2.1, 3.64, 24.27], [0.0, 4.85, 26.24], [-2.1, 6.07, 26.96], [0.0, 4.85, 28.82], [-2.1, 6.06, 29.54], [-2.11, 3.61, 31.5], [-10.47, 1.22, 33.58], [-2.15, 6.01, 33.84], [-5.53, 4.43, 56.65], [-5.49, 0.93, 56.51], [-7.32, 0.85, 55.65], [-3.74, 0.83, 55.55], [-6.96, -0.94, 54.84], [-7.28, 2.6, 54.58], [-8.98, 0.74, 54.03], [-5.23, 0.95, 53.75], [-5.54, -1.04, 53.13], [-5.61, 2.71, 52.82], [-7.21, -0.43, 52.21], [-3.96, -0.85, 51.82], [-5.71, 4.6, 51.5], [-5.44, 1.5, 51.03], [-7.39, 0.87, 50.48], [-3.79, 0.73, 50.15], [-6.72, -0.86, 49.62], [-7.21, 2.5, 49.1], [-8.96, 0.68, 48.9], [-4.99, 0.95, 48.38], [-5.53, -1.09, 47.87], [-5.64, 2.69, 47.53], [-7.19, -0.36, 46.98], [-3.98, -0.86, 46.48], [-5.73, 4.59, 46.3], [-5.44, 1.5, 45.78], [-7.39, 0.87, 45.22], [-3.79, 0.73, 44.89], [-6.72, -0.86, 44.36], [-7.21, 2.5, 43.84], [-8.96, 0.68, 43.64], [-4.99, 0.95, 43.12], [-5.53, -1.09, 42.61], [-5.64, 2.69, 42.27], [-7.19, -0.36, 41.72], [-3.97, -0.85, 41.27], [-5.71, 4.58, 40.95], [-5.47, 1.46, 40.54], [-7.36, 0.87, 39.9], [-3.81, 0.78, 39.66], [-6.86, -0.9, 39.04], [-7.3, 2.56, 38.68], [-9.06, 0.7, 38.09], [-5.28, 0.93, 37.93], [-5.46, -1.0, 37.27], [-5.74, 2.61, 36.98], [-7.16, -0.88, 36.27], [-3.79, -0.91, 36.18], [-2.02, 0.79, 56.65], [-1.99, 4.57, 56.51], [-3.82, 4.49, 55.65], [-0.24, 4.47, 55.55], [-3.45, 2.7, 54.84], [-3.77, -1.03, 54.58], [-5.48, 4.38, 54.03], [-1.73, 4.59, 53.75], [-2.04, 2.59, 53.13], [-2.11, 6.35, 52.82], [-3.71, 3.21, 52.21], [-0.46, 2.78, 51.82], [-2.21, 0.96, 51.5], [-1.94, 5.14, 51.03], [-3.89, 4.5, 50.48], [-0.29, 4.37, 50.15], [-3.22, 2.77, 49.62], [-3.71, -1.14, 49.1], [-5.46, 4.32, 48.9], [-1.49, 4.59, 48.38], [-2.03, 2.55, 47.87], [-2.14, 6.33, 47.53], [-3.69, 3.28, 46.98], [-0.48, 2.78, 46.48], [-2.22, 0.95, 46.3], [-1.94, 5.14, 45.78], [-3.89, 4.51, 45.22], [-0.29, 4.37, 44.89], [-3.22, 2.78, 44.36], [-3.71, -1.14, 43.84], [-5.46, 4.32, 43.64], [-1.49, 4.59, 43.12], [-2.03, 2.55, 42.61], [-2.14, 6.33, 42.27], [-3.69, 3.28, 41.72], [-0.47, 2.78, 41.26], [-2.21, 0.96, 40.98], [-1.96, 5.08, 40.54], [-3.86, 4.5, 39.93], [-0.3, 4.36, 39.62], [-3.36, 2.76, 39.05], [-3.79, -1.07, 38.74], [-5.54, 4.33, 38.08], [-1.75, 4.51, 37.89], [-2.06, 2.62, 37.25], [-2.12, 6.33, 37.15], [-3.82, 2.72, 36.29], [-0.37, 2.58, 36.12], [-9.03, 0.79, 56.65], [-8.99, -2.71, 56.51], [-0.31, 0.85, 55.65], [-7.25, 4.47, 55.55], [-10.46, 2.7, 54.84], [-0.27, 2.6, 54.58], [-1.98, 0.74, 54.03], [-8.73, -2.69, 53.75], [-9.04, 2.59, 53.13], [-9.12, -0.93, 52.82], [-0.2, 6.85, 52.21], [-7.46, 2.78, 51.82], [-9.21, 0.96, 51.5], [-8.94, -2.14, 51.03], [-0.39, 0.87, 50.48], [-7.29, 4.37, 50.15], [-10.22, 2.77, 49.62], [-0.21, 2.5, 49.1], [-1.96, 0.68, 48.9], [-8.49, -2.69, 48.38], [-9.03, 2.55, 47.87], [-9.14, -0.95, 47.53], [-0.19, 6.92, 46.98], [-7.48, 2.78, 46.48], [-9.23, 0.95, 46.3], [-8.95, -2.14, 45.78], [-0.39, 0.87, 45.22], [-7.29, 4.37, 44.89], [-10.22, 2.78, 44.36], [-0.21, 2.5, 43.84], [-1.96, 0.68, 43.64], [-8.5, -2.69, 43.12], [-9.03, 2.55, 42.61], [-9.14, -0.95, 42.27], [-0.19, 6.92, 41.72], [-7.48, 2.78, 41.26], [-9.21, 0.93, 40.94], [-8.96, -2.19, 40.53], [-0.37, 0.89, 39.93], [-7.3, 4.4, 39.62], [-10.42, 2.73, 39.06], [-0.29, 2.54, 38.68], [-2.05, 0.76, 38.23], [-8.75, -2.71, 37.91], [-9.14, 2.66, 37.29], [-9.07, -1.01, 36.96], [-0.33, 6.59, 36.36], [-7.54, 2.6, 36.1]], "largest_force_eV_per_A": 0.052}, "notes_on_the_results": {"warnings": ["HfZrO₄'s bare levels, and so the dipole, are those of its partly filled plane, and may be far from a real surface's. So may the line-up, where the crystals hardly bond."]}, "run_times": ["structure search with the learned potential PET-MAD and D3 (244 atoms): 475 s on 16 vCPUs (AMD EPYC).", "r²SCAN+rVV10 potentials and edges of a bulk crystal in our DFT code, 2 runs (5 to 12 atoms): 5 to 9 s each on 16 vCPUs (AMD EPYC).", "HSE06 band edges of a bulk crystal in our DFT code, 2 runs (5 to 12 atoms): 7 to 15 s each on 16 vCPUs (AMD EPYC, Intel Xeon).", "r²SCAN+rVV10 relaxation of a slab in our DFT code, 5 runs (100 to 244 atoms): 40 to 2,514 s each on 16 vCPUs (AMD EPYC, Intel Xeon).", "r²SCAN+rVV10 single point of a slab in our DFT code, 5 runs (100 to 244 atoms): 88 to 921 s each on 16 vCPUs (AMD EPYC, Intel Xeon)."]}